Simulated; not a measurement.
{"formula": "Ra2NbF8", "space_group": "Cm", "property": "magnetic ground state among collinear orders", "method": {"name": "r²SCAN", "program": "dft", "known_error": "On insulators without a U in our tests, it told rightly whether a magnet has a net moment or is an antiferromagnet in 124 of 135, missed measured ordered moments by 0.4 μB on average, and gave an order to 9 of 22 that really have none."}, "notes": ["The moments are spins alone, and a site's is that within a sphere whose radius is about 0.4 of its atom's shortest bond. That holds only a third to three quarters of a 4d or 5d ion's spin.", "The values with spin–orbit coupling rest on a further run, with no atom moved and the spins started along c. All the others leave it out.", "Nearly all the compounds of Ra from which the hull is built are copies of like elements' compounds, so a missing competing phase is likelier than usual."], "caution": "Some of these results are doubtful; see the notes after them.", "values": {"magnetic_order": "antiferromagnetic", "kind_of_order_is_decided_in_this_method": true, "net_moment_μB_per_formula_unit": 0.0, "site_moments_μB": {"Nb": [0.49, -0.49]}, "with_spin_orbit": {"sizes_of_spin_moments_μB": {"Nb": 0.49}}, "without_it_on_the_same_k_points": {"sizes_of_spin_moments_μB": {"Nb": 0.49}}, "list_of_orders": [{"order": "the ground state's order (spins opposed in all of the Nb–Nb pairs at 4.26 Å, none at 5.33 Å and half at 8.67 Å)", "energy_meV_per_magnetic_atom": -8.9}, {"order": "spins opposed in all of the Nb–Nb pairs at 4.26 Å, all at 5.33 Å and none at 8.67 Å", "energy_meV_per_magnetic_atom": -8.9}, {"order": "spins opposed in all of the Nb–Nb pairs at 4.26 Å, all at 5.33 Å and all at 8.67 Å", "energy_meV_per_magnetic_atom": -8.8}, {"order": "spins opposed in none of the Nb–Nb pairs at 4.26 Å, none at 5.33 Å and all at 8.67 Å", "energy_meV_per_magnetic_atom": 0.0}, {"order": "parallel spins", "energy_meV_per_magnetic_atom": 0}]}, "structure": {"cell": {"a": 6.443, "b": 16.101, "c": 4.264, "beta": 124.68}, "sites": [["Ra", "4b", 0, 0.163, 0], ["Nb", "2a", 0.4902, 0, 0.0455], ["F", "2a", 0.1806, 0, 1.0545], ["F", "2a", 0.6034, 0, 0.6639], ["F", "4b", -0.0005, 0.2677, 0.4942], ["F", "4b", 0.2685, 0.4178, 0.3134], ["F", "4b", 0.2954, 0.1002, 0.7405]], "relaxed_in": "r²SCAN", "starting_structure": "a guess, made by putting other elements into another crystal's structure, with its cell estimated from like compounds, by learned potentials and a fit to DFT's volumes"}, "ground_state": {"method": "r²SCAN", "program": "dft", "energy_above_hull_meV_per_atom": 15}, "notes_on_the_results": {"notes": ["By their coarse meshes of k-points, the list's energies can be several meV off.", "Spins are opposed in all of the Nb–Nb pairs at 4.26 Å and in none at 5.33 Å. The spins form alternating (1 1 −1) layers, 4.1 Å apart. The pairs that F bridges at over 140° are Nb–F–Nb at 4.26 Å (149°), all opposed.", "This is the lowest state found from seven collinear starts. The list's distances and energies, per Nb, are from rougher runs with fewer k-points, on the structure relaxed from parallel spins. With the full k-points, and relaxed only where that promised a gain, this state lies 8.9 meV per Nb below parallel spins. Relaxing this order promised next to no gain, so its structure is the one to which the parallel start relaxed. The list leaves out further states, from 0.0 up.", "Without a U, the gap in r²SCAN of a compound with moments on an open d shell can be several times too narrow."]}}